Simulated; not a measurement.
{"formula": "Sr2Pd(OH)8", "space_group": "P2_1/c", "property": "Bader charges", "method": {"name": "r²SCAN, with Bader's analysis of the density", "program": "our DFT code", "known_error": "In our tests on over 100 crystals, our DFT code's and VASP's mean charges of an element differed by 0.01 e in the median, and by about 0.3 e at most, in perchlorates, where our DFT code's match a calculation with all the electrons."}, "notes": ["Sites are numbered by element in the order of the structure's list, and are given only where an element's atoms differ by 0.05 e or more.", "A Bader charge is not an oxidation state: in a salt it's usually smaller, and in an alloy it also counts how the atoms share the space.", "Our own script averages the atoms' charges, and gives any maximum of the density on a bond between two like atoms of a non-metal or metalloid to those atoms.", "The remaining notes are on the crystal's structure and ground state.", "In our tests on compounds of Rh, Ir, Pd, Pt or Au with oxygen or a halogen, the gap in r²SCAN was typically 30 to 50% narrower than HSE06's, which may itself be too wide."], "structure": {"cell": {"a": 5.955, "b": 10.986, "c": 5.97, "beta": 113.08}, "sites": [["Sr", "4e", 0.271, 0.1278, 0.6045], ["Pd", "2a", 0, 0, 0], ["O", "4e", 0.0163, 0.1683, 0.8756], ["O", "4e", 0.1187, 0.5616, 0.2506], ["O", "4e", 0.345, 0.0248, 0.2357], ["O", "4e", 0.4428, 0.7304, 0.4746], ["H", "4e", 0.1498, 0.6901, 0.7336], ["H", "4e", 0.2402, 0.6255, 0.3406], ["H", "4e", 0.3653, 0.7381, 0.0774], ["H", "4e", 0.4066, 0.0859, 0.1568]], "relaxed_in": "r²SCAN", "starting_structure": "a guess, made by putting other elements into another crystal's structure, and relaxing or resizing it with learned potentials"}, "values": {"mean_charges_e": {"Sr": 1.67, "Pd": 1.54, "O": -1.19, "H": 0.58}, "charges_of_unlike_sites_e": {"O1": -1.15, "O2": -1.18, "O3": -1.13, "O4": -1.32, "H1": 0.58, "H2": 0.62, "H3": 0.55, "H4": 0.58}, "mean_basin_volumes_Å3": {"Sr": 16.7, "Pd": 10.9, "O": 14.9, "H": 2.0}}, "ground_state": {"method": "r²SCAN", "program": "our DFT code", "energy_above_hull_meV_per_atom": 0, "magnetic_order": "none"}, "run_times": {"this_property": ["Our DFT code, r²SCAN single point with Bader charges (38 atoms, 126 k-points): 9 s on 16 vCPUs (AMD EPYC)."]}}